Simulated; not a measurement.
{"property": "nucleation of a metal on a surface: a small cluster, flat against heaped", "metal": "W", "atoms": 2, "substrate": "monolayer MoS₂", "series": ["W clusters on monolayer MoS₂, by the number of atoms", "Clusters of 2 atoms on monolayer MoS₂, by the metal", "Clusters of 2 W atoms, by the substrate"], "slab": "It's one free-standing layer. Its cell has 48 atoms.", "method": "Plane-wave PAW DFT, with a dipole correction, a 2×2 k-mesh and 0.03 eV of Gaussian smearing, from which the energies are extrapolated to none. r²SCAN+rVV10 (cutoff 450 eV) chose the structures. PBEsol (420 eV) and rev-vdW-DF2 (420 eV) relaxed those again wherever they give a value, with no wider search. Each of these has its own lattice constant. HSE06+D3(BJ) (420 eV) gives single points on r²SCAN+rVV10's structures. In the DFT code each final energy had a search for lower electronic states with collinear spins, which doesn't try every magnetic order. There is no spin–orbit, zero-point or thermal term, and no vibrations were calculated. The free atom is in each method's lowest state, which needn't be the real atom's.", "search": "The learned potentials PET-MAD-S v1.6.0 and PET-OMat-S v1.0.0 (with D3) and a third one relaxed 350 random, grown and altered starts, and any that split or came within 4.3 Å of its periodic image was dropped. r²SCAN+rVV10 at 450 eV on a 1×1 k-mesh shifted off Γ began to relax 18 of their low structures, and went on with 6, of which 4 had the full settings. A potential also chose some of the relaxations' steps, but every structure here ends on DFT's own forces (at most 0.06 eV/Å, or 0.08 in the other relaxed methods).", "definitions": "A cluster is heaped if an atom sits on top of others, or stands over 1.2 Å above one and clearly further from the slab, so an upright one counts. Any other is called flat, and can be tilted, puckered or even three-dimensional. Either may be a saddle. One under which a bond of the slab has parted counts apart, as reacted. Reactions, alloying and defects weren't searched for. But for their difference, the energies are of the lower of flat and heaped, and a positive binding is a gain.", "known_errors": "This method missed our own marks against measurements. In r²SCAN+rVV10, dimers' binding on metals had a median error of 47% (0.09 eV; always guessing the measured median gives 34%), too strong in 6 of 14, with the right sign in 10 of 11 changes over 0.1 eV. Lone atoms' binding, nearly all on metals, had a median error of 26% (0.53 eV; always guessing the measured median gives 15%), too strong in 21 of 26, with the right sign in 48 of 62 changes over 0.1 eV. Whether the flat cluster of six is the lower gave the observed wetting in 50 of 59 pairs, and wrongly said 'wets' in 9 and 'does not wet' in 0, while guessing that metals alone are wetted gets 50. No nitride, silica or passivated face was among these. A search of twice the effort from another seed, on 25 random pairs of this sort, ended over 0.1 eV lower for 8 of 129 structures and as much higher for 1 (by at most 1.2 eV, or 11% of that one's binding against free atoms). It found 6 forms that the first hadn't, and missed 3. With a denser mesh (and a metal one layer thicker) or a wider sheet, the binding per atom of 12 clusters of four against free atoms moved by at most 0.09 eV (2%). Heaped less flat moved by at most 0.11 eV (10% of its mean size), but for one case whose new search missed the lowest heap, by 2.0 eV.", "doubts": ["Some of these results are doubtful; see the notes after them."], "energies_eV": {"heaped less flat, for the whole cluster (positive if flat is lower)": {"r²SCAN+rVV10": 0.67, "HSE06+D3(BJ)": 0.81}, "binding per atom, against lone adatoms": {"r²SCAN+rVV10": 1.37, "HSE06+D3(BJ)": 1.32}, "binding of the last atom, against a lone adatom": {"r²SCAN+rVV10": 2.75, "HSE06+D3(BJ)": 2.65}, "energy per atom over the bulk metal": {"r²SCAN+rVV10": 5.06}, "binding per atom, against free atoms": {"r²SCAN+rVV10": 3.29, "HSE06+D3(BJ)": 3.38}}, "agreement_on_the_sign": {"heaped less flat, for the whole cluster (positive if flat is lower)": "all 2 methods agree", "binding per atom, against lone adatoms": "all 2 methods agree"}, "changes_of_form": ["In PBEsol the flat cluster reacted with the surface.", "In rev-vdW-DF2 the flat cluster reacted with the surface."], "reacted_over_the_lowest_intact_in_r²SCAN+rVV10_eV": -3.81, "structures_in_r²SCAN+rVV10": {"surface_cell_ang": [[12.69, 0.0], [6.34, 10.99]], "flat": {"shape": "a line", "raised_atoms": 0, "distances_between_neighbours_ang": [2.42], "each_atom's_nearest_in_the_slab_ang": ["S 2.21, S 2.31", "S 2.21, S 2.31"], "heights_over_the_clean_slab's_highest_atom_but_H_ang": [1.44, 1.44], "largest_move_of_a_slab_atom_but_H_ang": 0.35, "bader_charge_e": 1.41, "atoms'_Hirshfeld_moments_muB": [1.4, -1.4], "moment_of_the_cell_muB": 0.0, "highest_filled_and_lowest_empty_level_on_the_mesh_from_the_vacuum_eV": [-4.88, -4.44], "binding_within_the_cluster_lifted_off_and_frozen_eV": 3.17, "binding_of_that_frozen_cluster_to_the_slab_eV": 3.42, "distance_to_its_periodic_image_ang": 10.3, "atoms_from_its_middle_ang": ["W 0.60 -1.05 0.00", "W -0.60 1.05 0.00"], "nearest_slab_atoms_ang": ["S -1.16 -0.67 -1.29", "S 0.82 2.28 -1.34", "S 2.38 -0.43 -1.34", "S -2.46 2.23 -1.39", "S 0.70 -3.24 -1.39", "Mo -0.86 1.33 -2.99", "Mo 0.72 -1.41 -2.99"]}, "heaped": {"shape": "a line", "raised_atoms": 1, "distances_between_neighbours_ang": [2.22], "each_atom's_nearest_in_the_slab_ang": ["S 4.11", "S 2.40, S 2.40, S 2.40"], "heights_over_the_clean_slab's_highest_atom_but_H_ang": [3.75, 1.53], "largest_move_of_a_slab_atom_but_H_ang": 0.11, "bader_charge_e": 0.69, "atoms'_Hirshfeld_moments_muB": [2.7, -1.4], "moment_of_the_cell_muB": 0.0, "highest_filled_and_lowest_empty_level_on_the_mesh_from_the_vacuum_eV": [-4.73, -3.89], "binding_within_the_cluster_lifted_off_and_frozen_eV": 3.66, "binding_of_that_frozen_cluster_to_the_slab_eV": 2.26, "distance_to_its_periodic_image_ang": 12.7, "atoms_from_its_middle_ang": ["W -0.02 0.03 1.11", "W 0.02 -0.03 -1.11"], "nearest_slab_atoms_ang": ["S -1.64 0.93 -2.56", "S 1.68 0.93 -2.56", "S 0.02 -1.94 -2.56", "Mo 0.02 -0.03 -4.14"]}, "reacted": {"shape": "a line", "each_atom's_nearest_in_the_slab_ang": ["S 2.49, S 2.64, S 2.64, Mo 2.65, Mo 2.65", "S 2.24, S 2.39, S 2.39"], "heights_over_the_clean_slab's_highest_atom_but_H_ang": [0.31, 1.36], "slab_bonds_parted": {"Mo–S": 3}, "largest_move_of_a_slab_atom_but_H_ang": 2.79, "bader_charge_e": 1.69, "atoms'_Hirshfeld_moments_muB": [0.0, 0.0], "moment_of_the_cell_muB": 0.0, "highest_filled_and_lowest_empty_level_on_the_mesh_from_the_vacuum_eV": [-5.11, -4.39], "distance_to_its_periodic_image_ang": 11.0, "atoms_from_its_middle_ang": ["W 0.00 -1.03 -0.52", "W 0.00 1.03 0.52"], "nearest_slab_atoms_ang": ["S 0.00 -0.70 1.94", "S 1.57 2.21 -0.83", "S -1.58 2.21 -0.83", "S 1.54 -3.14 -0.90", "S -1.54 -3.14 -0.89", "Mo 1.63 -1.41 -2.58", "Mo -1.63 -1.41 -2.58", "Mo 0.00 1.26 -2.41", "S 3.12 -0.48 -0.93", "S -3.13 -0.48 -0.93"]}}, "states_in_HSE06+D3(BJ)": {"flat": {"moment_of_the_cell_muB": 0.0, "highest_filled_and_lowest_empty_level_on_the_mesh_from_the_vacuum_eV": [-4.96, -4.11]}, "heaped": {"moment_of_the_cell_muB": 0.0, "highest_filled_and_lowest_empty_level_on_the_mesh_from_the_vacuum_eV": [-4.85, -3.75]}, "clean slab": {"band_edges_from_the_vacuum_on_a_3x3_mesh_through_Gamma_eV": [-6.38, -4.23]}, "D3's_part_of_heaped_less_flat_which_can_jump_with_coordination_eV": 0.46}, "lone_adatom": {"binding_against_the_free_atom_eV": {"r²SCAN+rVV10": 1.92, "HSE06+D3(BJ)": 2.06}, "in_r²SCAN+rVV10": {"each_atom's_nearest_in_the_slab_ang": ["S 2.36, S 2.36, S 2.36"], "heights_over_the_clean_slab's_highest_atom_but_H_ang": [1.47], "largest_move_of_a_slab_atom_but_H_ang": 0.12, "bader_charge_e": 0.76, "atoms'_Hirshfeld_moments_muB": [3.7], "moment_of_the_cell_muB": 6.0, "highest_filled_and_lowest_empty_level_on_the_mesh_from_the_vacuum_eV": [-4.89, -4.35]}}, "free_atom's_unpaired_electrons": {"r²SCAN+rVV10": 6.0, "PBEsol": 6.0, "rev-vdW-DF2": 6.0, "HSE06+D3(BJ)": 6.0}, "bulk_metal_cohesive_energy_eV": {"r²SCAN+rVV10": 8.35, "PBEsol": 9.14, "rev-vdW-DF2": 8.73}, "clean_slab_in_r²SCAN+rVV10": {"band_edges_from_the_vacuum_on_a_3x3_mesh_through_Gamma_eV": [-6.16, -4.39]}, "notes_on_the_results": {"doubts": ["With 1 and 2 W a reacted structure lies lower in r²SCAN+rVV10, so the intact ones that the energies use are only metastable."]}, "run_times": ["relaxations with a learned potential, and not DFT, 6 runs (49 to 50 atoms): 1 to 7 s each on one shared H100.", "search for a cluster's structures on the learned potential PET-MAD-S v1.6.0, 2 runs (49 to 50 atoms): 63 to 227 s each on 8 vCPUs (AMD EPYC, Intel Xeon).", "search for a cluster's structures on the learned potential PET-OMat-S v1.0.0, 2 runs (49 to 50 atoms): 58 to 261 s each on 8 vCPUs (AMD EPYC, Intel Xeon).", "r²SCAN+rVV10 points of a first look at a cluster, in the DFT code, 11 runs (49 to 50 atoms): 109 to 195 s each on 8 vCPUs (AMD EPYC).", "r²SCAN+rVV10 points of a first look at a cluster (first steps chosen on PET-MAD-S v1.6.0, corrected to them), in the DFT code, 9 runs (49 to 50 atoms): 143 to 303 s each on 8 vCPUs (AMD EPYC).", "r²SCAN+rVV10 points of a first look at a cluster (first steps chosen on PET-OMat-S v1.0.0, corrected to them), in the DFT code, 5 runs (49 to 50 atoms): 143 to 275 s each on 8 vCPUs (AMD EPYC, Intel Xeon).", "r²SCAN+rVV10 points that relax a cluster (first steps chosen on PET-OMat-S v1.0.0, corrected to them), in the DFT code, 2 runs (50 atoms): 51 to 310 s each on 8 vCPUs (AMD EPYC).", "r²SCAN+rVV10 points that relax a cluster (first steps chosen on PET-MAD-S v1.6.0, corrected to them), in the DFT code, 3 runs (49 to 50 atoms): 91 to 294 s each on 8 vCPUs (AMD EPYC).", "r²SCAN+rVV10 points that relax a cluster, in the DFT code, 5 runs (49 to 50 atoms): 19 to 171 s each on 8 vCPUs (AMD EPYC, Intel Xeon).", "r²SCAN+rVV10 points that relax a cluster, with the search for lower states (first steps chosen on PET-OMat-S v1.0.0, corrected to them), in the DFT code (50 atoms): 751 s on 16 vCPUs (AMD EPYC).", "r²SCAN+rVV10 points that relax a cluster, with the search for lower states (first steps chosen on PET-MAD-S v1.6.0, corrected to them), in the DFT code, 3 runs (49 to 50 atoms): 186 to 253 s each on 16 vCPUs (AMD EPYC).", "r²SCAN+rVV10 points that relax a cluster, with the search for lower states, in the DFT code, 3 runs (49 to 50 atoms): 225 to 246 s each on 16 vCPUs (AMD EPYC).", "PBEsol points that relax a cluster, with the search for lower states (first steps chosen on PET-OMat-S v1.0.0, corrected to them), in the DFT code (50 atoms): 329 s on 16 vCPUs (AMD EPYC).", "rev-vdW-DF2 points that relax a cluster, with the search for lower states (first steps chosen on PET-OMat-S v1.0.0, corrected to them), in the DFT code (50 atoms): 421 s on 16 vCPUs (AMD EPYC).", "HSE06+D3(BJ) single point of a cluster on its slab, with the search for lower states, in the DFT code, 3 runs (49 to 50 atoms): 29 to 47 s each on one H100.", "r²SCAN+rVV10 single points of a cluster lifted off its slab, with the search for lower states, in the DFT code, 2 runs (2 atoms): 62 to 113 s each on 8 vCPUs (AMD EPYC).", "PBEsol points that relax a cluster, with the search for lower states (first steps chosen on PET-MAD-S v1.6.0, corrected to them), in the DFT code (50 atoms): 152 s on 16 vCPUs (AMD EPYC).", "rev-vdW-DF2 points that relax a cluster, with the search for lower states (first steps chosen on PET-MAD-S v1.6.0, corrected to them), in the DFT code (50 atoms): 186 s on 16 vCPUs (AMD EPYC).", "r²SCAN+rVV10 scan of a sheet's lattice constant in the DFT code (3 atoms): 13 s on 8 vCPUs (AMD EPYC).", "r²SCAN+rVV10 relaxation of a clean slab (48 atoms): 125 s on 16 vCPUs (AMD EPYC).", "test of whether clusters break a slab's bonds, on the learned potential PET-MAD-S v1.6.0 (52 atoms): 67 s on 4 vCPUs (AMD EPYC).", "test of whether clusters break a slab's bonds, on the learned potential PET-OMat-S v1.0.0 (52 atoms): 83 s on 4 vCPUs (AMD EPYC).", "drawing of a cluster's random starts, 14 runs (49 to 54 atoms): 2 to 4 s each on 4 vCPUs (AMD EPYC).", "PBEsol scan of a sheet's lattice constant in the DFT code (3 atoms): 12 s on 8 vCPUs (AMD EPYC).", "PBEsol relaxation of a clean slab, 2 runs (48 atoms): 7 to 36 s each on 16 vCPUs (AMD EPYC).", "PBEsol points that relax a cluster, with the search for lower states, in the DFT code, 2 runs (49 atoms): 66 to 358 s each on 16 vCPUs (AMD EPYC).", "rev-vdW-DF2 scan of a sheet's lattice constant in the DFT code (3 atoms): 16 s on 8 vCPUs (AMD EPYC).", "rev-vdW-DF2 relaxation of a clean slab, 2 runs (48 atoms): 13 to 48 s each on 16 vCPUs (AMD EPYC).", "rev-vdW-DF2 points that relax a cluster, with the search for lower states, in the DFT code (49 atoms): 459 s on 16 vCPUs (AMD EPYC).", "r²SCAN+rVV10 single point of a clean slab, with the search for lower states, in the DFT code (48 atoms): 108 s on 16 vCPUs (AMD EPYC).", "r²SCAN+rVV10 states of a free atom in the DFT code (1 atoms): 31 s on 8 vCPUs (AMD EPYC).", "r²SCAN+rVV10 relaxation of a bulk metal in the DFT code (1 atoms): 9 s on 8 vCPUs (AMD EPYC).", "r²SCAN+rVV10 single point of a clean slab, for its band edges, in the DFT code (48 atoms): 11 s on one H200.", "PBEsol single point of a clean slab, with the search for lower states, in the DFT code (48 atoms): 35 s on 16 vCPUs (AMD EPYC).", "PBEsol states of a free atom in the DFT code (1 atoms): 13 s on 8 vCPUs (AMD EPYC).", "PBEsol relaxation of a bulk metal in the DFT code (1 atoms): 8 s on 8 vCPUs (AMD EPYC).", "rev-vdW-DF2 single point of a clean slab, with the search for lower states, in the DFT code (48 atoms): 43 s on 16 vCPUs (AMD EPYC).", "rev-vdW-DF2 states of a free atom in the DFT code (1 atoms): 30 s on 8 vCPUs (AMD EPYC).", "rev-vdW-DF2 relaxation of a bulk metal in the DFT code (1 atoms): 12 s on 8 vCPUs (AMD EPYC).", "HSE06+D3(BJ) single point of a clean slab, with the search for lower states, in the DFT code (48 atoms): 298 s on 32 vCPUs (AMD EPYC).", "HSE06+D3(BJ) states of a free atom in the DFT code (1 atoms): 27 s on 8 vCPUs (AMD EPYC).", "HSE06+D3(BJ) single point of a clean slab, for its band edges, in the DFT code (48 atoms): 9 s on one H200."]}